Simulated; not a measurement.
{"material": "Im-3m V(100) on P6₃mc InN(11-20)", "family": "metals on semiconductors and insulators", "design": {"substrate": "InN", "film": "V", "fit": 1}, "method": "One abrupt interface between two stoichiometric slabs in vacuum, at 0 K, with the film strained to the substrate. Indices are on the axes of each space group's standard setting. Each crystal was relaxed beforehand in r²SCAN+rVV10 in VASP. The learned potential PET-MAD ranked its faces and endings, and with D3 chose the arrangement, and but for magnetic metals and some other magnets set the film's thinning and inner displacements and each slab's far face, which DFT holds as they are. r²SCAN+rVV10 in our DFT code (PAW, 480 eV, dipole correction) relaxed up to 6 Å on each side of the interface, and the same atoms of each slab alone, for up to three pairs of endings. The values are those of the pair with the highest work of separation less the cost of its two cuts, which is the potential's less what the bare slabs gain in DFT. Band edges are those of the unstrained bulk crystals in HSE06, plus any spin–orbit shift from r²SCAN in VASP, lined up by the atoms' potentials in each slab's middle, and followed to the interface along any field there.", "check_against_measurements": {"summary": "The barriers were compared with published measurements on 249 pairs, whatever face was measured and with a pair's two barriers related by its measured gap, and were 0.45 eV off for electrons and 0.53 for holes (root mean square), with the largest misses on wide gaps. Their differences between two substrates under one metal beat predicting none, though for electrons only narrowly without the gaps of over 5 eV, but those between two metals on one substrate didn't: they were 0.44 eV off against 0.38, though 70% of those measured at 0.2 eV or more had the right sign. The works were compared with those of 62 pairs, mostly from liquid drops on ceramics or glass and then raised by 28% (the median by which the solid metals' calculated surface energies exceed their liquids' measured surface tensions), and were 0.76 J/m² too high on average, most of all on nitrides, SiC and diamond, and their differences were worse than predicting none (1.04 against 0.54 J/m²). The dipole is unchecked. Where two metals' barriers were calculated to differ by 0.65 eV or more, the measured difference was typically a third of that, so a ranking of metals is the calculation's, and may not hold in real contacts. The 25 electron barriers that were calculated at 0.6 eV or less, with 1.5 eV or more for holes, were 0.5 eV too low on average. About a fifth of the library was added after this comparison: most of its magnets, ordered alloys and semimetals, every crystal of over 24 atoms, and those with Pr, Nd or a noble gas. Eleven electron barriers with those metals, seven of them Cr's, were then 0.77 eV off, or 0.43 without Cr on BN, which was 2.2 eV too low. Three more were stopped unfinished.", "properties": {"electron barrier": {"bar": "missed, with an error in a change of substrate of 0.63 eV, against a bar of 0.40 and 1.31 for predicting no change", "least_change_taken_as_resolved": "0.65 eV"}, "hole barrier": {"bar": "missed, with an error in a change of substrate of 0.80 eV, against a bar of 0.40 and 1.71 for predicting no change", "least_change_taken_as_resolved": "0.8 eV"}}, "failed": {"a barrier's change between two metals on one substrate": "an error of 0.44 eV, against a bar of 0.40 and 0.38 for predicting no change", "work of separation": "an error in a change of 1.04 J/m², against a bar of 0.45 and 0.54 for predicting no change"}}, "known_limit": "Against measurements of liquid metals on crystals with a gap, this method's works of separation did worse than predicting no change. They are those of ideal, clean faces, and can be many times the measured ones, above all on diamond, SiC and nitrides.", "warnings": ["V is taken to have no magnetic order, and so has no spin here, whether or not r²SCAN would give it a moment.", "Nothing tests how far the two crystals would react in time, or whether this interface could be grown. Other faces, endings or oxygen contents can give very different values."], "caution": "Some of these results are doubtful; see the notes after them.", "substrate": {"formula": "InN", "space_group": "P6_3mc", "lattice_lengths_A": [3.54, 3.54, 5.723], "face": "(11-20)", "cells_in_the_ending": 1, "outer_planes_before_relaxing": "In₂N₂, In₂N₂ at 1.8 Å", "on_the_relaxed_bare_face": "each element's outermost atom lies at a depth of 0.0 Å for N and 0.2 Å for In", "hse06_gap_eV": 0.68, "r2scan_rvv10_gap_without_spin_orbit_coupling_eV": 0.04, "spin_orbit_coupling_included": true, "bare_ionisation_energy_eV": 5.95, "bare_electron_affinity_eV": 5.27}, "film": {"formula": "V", "space_group": "Im-3m", "lattice_lengths_A": [2.979, 2.979, 2.979], "face": "(100)", "cells_in_the_ending": 1, "outer_planes_before_relaxing": "V, V at 1.5 Å, V at 3.0 Å", "note": "The lattice lengths are the unstrained crystal's, and the bare levels the strained film's.", "bare_work_function_eV": 3.89}, "fit": "4 cells of V(100) on 1 of InN(11-20), with [010] along [0001], in 35.1 Å² and 84 atoms; the film is strained by +2.9% and −3.9% in the plane and +0.7% along its normal", "values": {"electron_barrier_eV": -0.66, "hole_barrier_eV": 1.34, "work_of_separation_J_per_m2": 5.53, "shortest_distance_across_A": 1.96, "interface_dipole_eV": -0.72}, "standard_errors": {"electron_barrier_eV": 0.66, "hole_barrier_eV": 0.66, "interface_dipole_eV": 0.66}, "definitions": {"electron_barrier_eV": "The substrate's conduction edge less the Fermi level.", "hole_barrier_eV": "The Fermi level less the substrate's valence edge.", "work_of_separation_J_per_m2": "The energy to part the interface into two relaxed slabs, with the film still strained.", "shortest_distance_across_A": "The shortest distance between an atom of the substrate and one of the film.", "interface_dipole_eV": "How far joining raises the film's levels against the substrate's, from where a common vacuum level puts them.", "standard_errors": "Rough allowances for tied endings, a field in a slab, charge in r²SCAN's bands or a semimetal's gap on the k-mesh. They aren't statistical, and leave out the method's own error."}, "search": ["the learned potential PET-MAD, with D3's dispersion, relaxed 32 placings, and has a work of separation of 5.76 J/m² for this one", "InN ends, before relaxing and in one cell of its face, in In₂N₂, In₂N₂ at 1.8 Å"], "other_endings": [], "bonding": "shortest distance across 1.96 Å (V–N, the film's atom first); contacts within 1.17 times their covalent radii and 0.7 Å of both atoms' shortest: V–N 28.5 per nm² at 1.96–2.02 Å, V–In 5.7 per nm² at 3.24 Å", "structure": {"cell_A": [[5.723, 0.0, 0.0], [0.0, 6.132, 0.0], [0.0, 0.0, 48.0]], "symbols": "In In N N In In N N In In N N In In N N In In N N In In N N In In N N In In N N In In N N In In N N In In N N In In N N In In N N V V V V V V V V V V V V V V V V V V V V V V V V V V V V V V V V", "substrate_atoms": 52, "positions_from_the_learned_potential_A": [[5.6, 3.88, 7.62], [2.74, 2.25, 7.61], [3.57, 4.13, 7.37], [0.71, 2.0, 7.36], [0.01, 0.99, 9.12], [2.87, 5.14, 9.12], [3.57, 1.03, 9.16], [0.71, 5.1, 9.16], [0.0, 4.08, 10.96], [2.87, 2.05, 10.95], [3.56, 4.1, 10.92], [0.7, 2.03, 10.92], [0.01, 1.02, 12.7], [2.87, 5.11, 12.7], [3.57, 1.02, 12.7], [0.7, 5.11, 12.7], [0.01, 4.09, 14.47], [2.87, 2.04, 14.47], [3.57, 4.09, 14.47], [0.7, 2.04, 14.47], [0.01, 1.02, 16.24], [2.87, 5.11, 16.24], [3.57, 1.02, 16.24], [0.7, 5.11, 16.24], [0.01, 4.09, 18.01], [2.87, 2.04, 18.01], [3.57, 4.09, 18.01], [0.7, 2.04, 18.01], [0.01, 1.02, 19.78], [2.87, 5.11, 19.78], [3.57, 1.02, 19.78], [0.7, 5.11, 19.78], [0.01, 4.09, 21.55], [2.87, 2.04, 21.55], [3.57, 4.09, 21.55], [0.7, 2.04, 21.55], [0.01, 1.02, 23.32], [2.87, 5.11, 23.32], [3.57, 1.02, 23.32], [0.7, 5.11, 23.32], [0.02, 4.06, 25.07], [2.88, 2.08, 25.07], [3.57, 4.13, 25.11], [0.71, 2.0, 25.11], [0.04, 0.9, 26.88], [2.9, 5.23, 26.87], [3.6, 1.14, 26.87], [0.74, 5.0, 26.87], [0.68, 3.31, 28.42], [3.54, 2.82, 28.42], [3.62, 0.0, 29.97], [0.76, 6.12, 29.97], [3.62, 3.06, 40.64], [5.05, 4.59, 39.28], [3.62, 3.06, 37.77], [2.19, 4.6, 36.25], [3.63, 3.06, 34.74], [2.19, 4.55, 33.24], [3.62, 3.06, 31.68], [2.21, 4.79, 30.23], [0.76, 3.06, 40.64], [2.19, 4.59, 39.28], [0.76, 3.06, 37.77], [5.05, 4.6, 36.25], [0.76, 3.06, 34.75], [5.06, 4.55, 33.24], [0.76, 3.07, 31.68], [5.03, 4.81, 30.27], [3.62, 6.12, 40.64], [5.05, 1.53, 39.28], [3.62, 6.13, 37.77], [2.19, 1.53, 36.25], [3.63, 6.13, 34.79], [2.19, 1.58, 33.24], [3.62, 6.13, 31.98], [2.17, 1.32, 30.27], [0.76, 6.12, 40.64], [2.19, 1.53, 39.28], [0.76, 6.13, 37.77], [5.05, 1.53, 36.25], [0.76, 6.13, 34.8], [5.06, 1.58, 33.24], [0.76, 6.13, 31.98], [5.07, 1.34, 30.23]], "relaxed_positions_A": [[5.6, 3.88, 7.62], [2.74, 2.25, 7.61], [3.57, 4.13, 7.37], [0.71, 2.0, 7.36], [0.01, 0.99, 9.12], [2.87, 5.14, 9.12], [3.57, 1.03, 9.16], [0.71, 5.1, 9.16], [0.0, 4.08, 10.96], [2.87, 2.05, 10.95], [3.56, 4.1, 10.92], [0.7, 2.03, 10.92], [0.01, 1.02, 12.7], [2.87, 5.11, 12.7], [3.57, 1.02, 12.7], [0.7, 5.11, 12.7], [0.01, 4.09, 14.47], [2.87, 2.04, 14.47], [3.57, 4.09, 14.47], [0.7, 2.04, 14.47], [0.01, 1.02, 16.24], [2.87, 5.11, 16.24], [3.57, 1.02, 16.24], [0.7, 5.11, 16.24], [0.01, 4.09, 18.01], [2.87, 2.04, 18.01], [3.57, 4.09, 18.01], [0.7, 2.04, 18.01], [0.01, 1.02, 19.78], [2.87, 5.11, 19.78], [3.57, 1.02, 19.78], [0.7, 5.11, 19.78], [0.01, 4.09, 21.55], [2.87, 2.04, 21.55], [3.57, 4.09, 21.55], [0.7, 2.04, 21.55], [0.01, 1.02, 23.32], [2.87, 5.11, 23.32], [3.57, 1.02, 23.32], [0.7, 5.11, 23.32], [0.03, 4.06, 25.08], [2.89, 2.07, 25.08], [3.58, 4.13, 25.1], [0.72, 2.0, 25.1], [0.05, 0.91, 26.87], [2.91, 5.22, 26.87], [3.61, 1.12, 26.88], [0.75, 5.01, 26.88], [0.66, 3.3, 28.44], [3.53, 2.83, 28.44], [3.59, 0.03, 29.98], [0.73, 6.1, 29.98], [3.6, 3.06, 40.65], [5.04, 4.59, 39.3], [3.6, 3.06, 37.79], [2.17, 4.6, 36.26], [3.61, 3.06, 34.76], [2.17, 4.56, 33.27], [3.6, 3.06, 31.67], [2.2, 4.8, 30.23], [0.74, 3.06, 40.65], [2.17, 4.59, 39.3], [0.74, 3.06, 37.79], [5.04, 4.6, 36.26], [0.74, 3.07, 34.76], [5.03, 4.56, 33.27], [0.74, 3.07, 31.67], [4.98, 4.81, 30.27], [3.6, 6.12, 40.65], [5.04, 1.53, 39.3], [3.6, 6.13, 37.79], [2.17, 1.53, 36.26], [3.6, 6.13, 34.81], [2.17, 1.57, 33.27], [3.6, 6.12, 32.0], [2.12, 1.32, 30.27], [0.74, 6.12, 40.65], [2.17, 1.53, 39.3], [0.74, 6.13, 37.79], [5.04, 1.53, 36.26], [0.74, 6.13, 34.81], [5.03, 1.57, 33.27], [0.73, 6.14, 32.0], [5.06, 1.33, 30.23]], "largest_force_eV_per_A": 0.014}, "notes_on_the_results": {"warnings": ["r²SCAN all but closes InN's gap, so its edges are less sure.", "The Fermi level has reached r²SCAN's own conduction band, whose carriers hold it back, so the barriers are less sure. The edges are read just behind the relaxed atoms.", "A negative barrier's size isn't reliable, since the edges were corrected after the charge had settled, and the k-mesh misses the band's extremum. It means that there is little or no barrier, and that the other is about the gap.", "The joined cell has rearranged, moving an atom of N in InN by 2.5 Å, and another search could end elsewhere.", "The crystals have begun to react or mix, and the values include that. These atoms have lost at least half of their shortest bonds to their own crystal, and are bonded to the other: 2 In of InN (from N to V) and 2 N of InN (from In to V)."]}, "run_times": ["structure search with the learned potential PET-MAD and D3 (84 atoms): 169 s on 16 vCPUs (Intel Xeon).", "r²SCAN+rVV10 potentials and edges of a bulk crystal in our DFT code (4 atoms): 4 s on 16 vCPUs (AMD EPYC).", "HSE06 band edges of a bulk crystal in our DFT code (4 atoms): 6 s on 16 vCPUs (AMD EPYC).", "r²SCAN+rVV10 relaxation of a slab in our DFT code, 3 runs (32 to 84 atoms): 75 to 713 s each on 16 vCPUs (Intel Xeon).", "r²SCAN+rVV10 single point of a slab in our DFT code, 3 runs (32 to 84 atoms): 20 to 271 s each on 16 vCPUs (Intel Xeon)."]}